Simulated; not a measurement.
{"material": "P6₃/mmc MoTe₂(0001) on P6₃/mmc SrAgP(10-10)", "family": "junctions of semiconductors and insulators", "design": {"substrate": "SrAgP", "film": "MoTe2", "fit": 1}, "method": "One abrupt interface between two stoichiometric slabs in vacuum, at 0 K, with the film strained to the substrate. Indices are on the axes of each space group's standard setting. Each crystal was relaxed beforehand in r²SCAN+rVV10 in VASP. The learned potential PET-MAD ranked its faces and endings, and with D3 chose the arrangement, and but for magnetic metals and some other magnets set the film's thinning and inner displacements and each slab's far face, which DFT holds as they are. r²SCAN+rVV10 in our DFT code (PAW, 480 eV, dipole correction) relaxed up to 6 Å on each side of the interface, and the same atoms of each slab alone, for up to three pairs of endings. The values are those of the pair with the highest work of separation less the cost of its two cuts, which is the potential's less what the bare slabs gain in DFT. Band edges are those of the unstrained bulk crystals in HSE06, plus any spin–orbit shift from r²SCAN in VASP, lined up by the atoms' potentials in each slab's middle, and followed to the interface along any field there.", "check_against_measurements": {"summary": "The valence offsets were compared with published measurements on 103 pairs, whatever face was measured, and the conduction offsets on 40, many of them derived from measured gaps. They were 0.91 and 0.93 eV off (root mean square). Half of the valence offsets were within 0.38 eV, but 19 missed by over 1 eV, and the worst by 3.9 eV. Sorted afterwards, those with a face that is said to be made neutral by a partly filled plane, or with a warning of a field, did no better than predicting no change, and those with a gap of over 6 eV were about 1.2 eV off. The work and the dipole are unchecked. About a fifth of the library was added after this comparison: most of its magnets, ordered alloys and semimetals, every crystal of over 24 atoms, and those with Pr, Nd or a noble gas.", "properties": {"valence offset": {"bar": "missed, with a mean error in a change of 0.92 eV, against a bar of 0.35 and 1.76 for predicting no change", "least_change_taken_as_resolved": "0.95 eV"}, "conduction offset": {"bar": "missed, with a mean error in a change of 0.70 eV, against a bar of 0.35 and 1.42 for predicting no change", "least_change_taken_as_resolved": "0.95 eV"}}}, "warnings": ["Nothing tests how far the two crystals would react in time, or whether this interface could be grown. Other faces, endings or oxygen contents can give very different values."], "caution": "Some of these results are doubtful; see the notes after them.", "substrate": {"formula": "SrAgP", "space_group": "P6_3/mmc", "lattice_lengths_A": [4.394, 4.394, 8.251], "face": "(10-10)", "cells_in_the_ending": 1, "outer_planes_before_relaxing": "Ag, P at 1.3 Å, Sr₂ at 2.5 Å", "on_the_relaxed_bare_face": "each element's outermost atom lies at a depth of 0.0 Å for Ag, 1.0 Å for P and 2.3 Å for Sr", "hse06_gap_eV": 0.94, "r2scan_rvv10_gap_without_spin_orbit_coupling_eV": 0.6, "spin_orbit_coupling_included": true, "bare_ionisation_energy_eV": 3.62, "bare_electron_affinity_eV": 2.68}, "film": {"formula": "MoTe2", "space_group": "P6_3/mmc", "lattice_lengths_A": [3.546, 3.546, 14.239], "face": "(0001)", "cells_in_the_ending": 1, "outer_planes_before_relaxing": "Te, Mo at 1.8 Å", "on_the_relaxed_bare_face": "each element's outermost atom lies at a depth of 0.0 Å for Te and 1.8 Å for Mo", "note": "The lattice lengths are the unstrained crystal's, and the bare levels the strained film's.", "hse06_gap_eV": 1.21, "r2scan_rvv10_gap_without_spin_orbit_coupling_eV": 0.9, "spin_orbit_coupling_included": true, "bare_ionisation_energy_eV": 5.12, "bare_electron_affinity_eV": 3.91}, "fit": "10 cells of MoTe₂(0001) on 3 of SrAgP(10-10), with [5-4-10] along [1-21-3], in 108.8 Å² and 228 atoms; the film is strained by +3.7% and −3.7% in the plane and +0.3% along its normal", "values": {"valence_offset_eV": -1.05, "conduction_offset_eV": -0.79, "work_of_separation_J_per_m2": 0.4, "shortest_distance_across_A": 2.88, "interface_dipole_eV": 0.44, "alignment": "staggered (type II), with the lower conduction edge in MoTe₂ and the higher valence edge in SrAgP"}, "standard_errors": {"valence_offset_eV": 0.2, "conduction_offset_eV": 0.2, "interface_dipole_eV": 0.2}, "definitions": {"valence_offset_eV": "The film's valence edge less the substrate's.", "conduction_offset_eV": "The film's conduction edge less the substrate's.", "work_of_separation_J_per_m2": "The energy to part the interface into two relaxed slabs, with the film still strained.", "shortest_distance_across_A": "The shortest distance between an atom of the substrate and one of the film.", "interface_dipole_eV": "How far joining raises the film's levels against the substrate's, from where a common vacuum level puts them.", "standard_errors": "Rough allowances for tied endings, a field in a slab, charge in r²SCAN's bands or a semimetal's gap on the k-mesh. They aren't statistical, and leave out the method's own error."}, "search": ["the learned potential PET-MAD, with D3's dispersion, relaxed 32 placings, and has a work of separation of 0.52 J/m² for this one", "SrAgP ends, before relaxing and in one cell of its face, in Ag, P at 1.3 Å, Sr₂ at 2.5 Å", "MoTe₂ ends, before relaxing and in one cell of its face, in Te, Mo at 1.8 Å"], "other_endings": [], "bonding": "shortest distance across 2.88 Å (Te–Ag, the film's atom first); contacts within 1.17 times their covalent radii and 0.7 Å of both atoms' shortest: Te–Ag 4.6 per nm² at 2.88–3.27 Å", "structure": {"cell_A": [[4.394, 8.251, 0.0], [-8.788, 8.251, 0.0], [0.0, 0.0, 64.0]], "symbols": "Ag P Sr Sr Ag P Ag P Sr Sr Ag P Ag P Sr Sr Ag P Ag P Sr Sr Ag P Ag P Sr Sr Ag P Ag P Sr Sr P Ag Ag P Sr Sr Ag P Ag P Sr Sr Ag P Ag P Sr Sr Ag P Ag P Sr Sr Ag P Ag P Sr Sr Ag P Ag P Sr Sr P Ag Ag P Sr Sr Ag P Ag P Sr Sr Ag P Ag P Sr Sr Ag P Ag P Sr Sr Ag P Ag P Sr Sr Ag P Ag P Sr Sr P Ag Te Mo Te Te Mo Te Te Mo Te Te Mo Te Te Mo Te Te Mo Te Te Mo Te Te Mo Te Te Mo Te Te Mo Te Te Mo Te Te Mo Te Te Mo Te Te Mo Te Te Mo Te Te Mo Te Te Mo Te Te Mo Te Te Mo Te Te Mo Te Te Mo Te Te Mo Te Te Mo Te Te Mo Te Te Mo Te Te Mo Te Te Mo Te Te Mo Te Te Mo Te Te Mo Te Te Mo Te Te Mo Te Te Mo Te Te Mo Te Te Mo Te Te Mo Te Te Mo Te Te Mo Te Te Mo Te Te Mo Te", "substrate_atoms": 108, "positions_from_the_learned_potential_A": [[-2.2, 14.44, 6.54], [-4.39, 14.44, 7.52], [-2.19, 8.26, 8.85], [-2.2, 12.37, 8.85], [-4.4, 6.19, 10.05], [-0.0, 10.32, 9.95], [-2.19, 10.31, 11.32], [-6.59, 6.19, 11.32], [-0.0, 8.25, 12.58], [-0.0, 12.38, 12.58], [-2.2, 14.44, 13.85], [-2.2, 10.31, 13.85], [-4.39, 10.31, 15.12], [-4.39, 14.44, 15.12], [-2.2, 8.25, 16.39], [-2.2, 12.38, 16.39], [-4.39, 6.19, 17.65], [-0.0, 10.31, 17.65], [-2.2, 10.31, 18.92], [-6.59, 6.19, 18.92], [-0.0, 8.25, 20.19], [-0.0, 12.38, 20.19], [-2.2, 14.44, 21.46], [-2.2, 10.31, 21.46], [-4.39, 10.31, 22.73], [-4.39, 14.44, 22.73], [-2.2, 8.25, 24.0], [-2.2, 12.38, 24.0], [-4.39, 6.19, 25.29], [0.0, 10.32, 25.22], [-2.2, 10.31, 26.47], [-6.59, 6.2, 26.62], [-4.4, 8.26, 27.81], [-4.38, 12.36, 27.78], [-2.19, 10.31, 28.94], [-4.39, 10.35, 30.16], [2.2, 6.19, 6.54], [0.0, 6.18, 7.52], [-6.59, 8.26, 8.85], [-6.59, 12.37, 8.85], [-4.4, 14.44, 10.05], [-4.39, 10.32, 9.95], [-6.59, 10.31, 11.32], [2.19, 6.19, 11.32], [-4.39, 8.25, 12.58], [-4.39, 12.38, 12.58], [2.2, 6.19, 13.85], [-6.59, 10.31, 13.85], [0.0, 2.06, 15.12], [0.0, 6.19, 15.12], [-6.59, 8.25, 16.39], [2.2, 4.13, 16.39], [-4.39, 14.44, 17.65], [-4.39, 10.31, 17.65], [-6.59, 10.31, 18.92], [2.2, 6.19, 18.92], [-4.39, 8.25, 20.19], [-4.39, 12.38, 20.19], [2.2, 6.19, 21.46], [-6.59, 10.31, 21.46], [0.0, 2.06, 22.73], [0.0, 6.19, 22.73], [-6.59, 8.25, 24.0], [2.2, 4.13, 24.0], [-4.39, 14.44, 25.3], [-4.4, 10.32, 25.23], [-6.59, 10.3, 26.48], [2.2, 6.19, 26.61], [-0.0, 0.02, 27.81], [0.0, 4.12, 27.79], [-6.58, 10.32, 28.96], [0.02, 2.09, 30.14], [-2.2, 6.19, 6.54], [-4.39, 6.18, 7.52], [2.2, 8.26, 8.85], [-2.2, 4.12, 8.85], [-0.0, 6.19, 10.05], [-0.0, 2.06, 9.95], [-2.19, 2.06, 11.32], [-2.2, 6.19, 11.32], [4.39, 8.25, 12.58], [-0.0, 4.13, 12.58], [-2.2, 6.19, 13.85], [2.2, 10.31, 13.85], [0.0, 10.31, 15.12], [-4.39, 6.19, 15.12], [2.2, 8.25, 16.39], [-2.2, 4.13, 16.39], [-0.0, 6.19, 17.65], [-0.0, 2.06, 17.65], [-2.2, 2.06, 18.92], [-2.2, 6.19, 18.92], [4.39, 8.25, 20.19], [-0.0, 4.13, 20.19], [-2.2, 6.19, 21.46], [2.2, 10.31, 21.46], [0.0, 10.31, 22.73], [-4.39, 6.19, 22.73], [2.2, 8.25, 24.0], [-2.2, 4.13, 24.0], [0.0, 6.19, 25.29], [0.0, 2.07, 25.23], [2.2, 10.31, 26.47], [-2.2, 6.19, 26.62], [0.0, 8.28, 27.79], [-0.0, 12.34, 27.78], [-2.2, 2.07, 28.94], [0.01, 10.31, 30.16], [-1.43, 8.06, 57.46], [0.6, 8.6, 55.67], [-1.42, 8.06, 53.87], [0.55, 8.58, 50.37], [-1.48, 8.04, 48.57], [0.55, 8.58, 46.77], [-1.47, 8.04, 43.23], [0.55, 8.58, 41.43], [-1.47, 8.04, 39.63], [0.49, 8.55, 36.12], [-1.54, 8.01, 34.34], [0.46, 8.55, 32.53], [-2.3, 11.36, 57.46], [-0.28, 11.9, 55.67], [-2.3, 11.36, 53.87], [-0.33, 11.88, 50.37], [-2.36, 11.34, 48.57], [-0.33, 11.88, 46.77], [-2.35, 11.34, 43.23], [-0.32, 11.88, 41.43], [-2.35, 11.34, 39.63], [-0.4, 11.86, 36.12], [-2.44, 11.32, 34.32], [-0.42, 11.87, 32.55], [-4.06, 5.58, 57.46], [-2.04, 6.13, 55.67], [-4.06, 5.58, 53.87], [-2.09, 6.1, 50.37], [-4.12, 5.56, 48.57], [-2.09, 6.1, 46.77], [-4.11, 5.56, 43.23], [-2.08, 6.11, 41.43], [-4.11, 5.56, 39.63], [-2.15, 6.09, 36.14], [-4.17, 5.55, 34.33], [-2.15, 6.08, 32.54], [-5.82, 12.18, 57.46], [-3.8, 12.73, 55.67], [-5.82, 12.19, 53.87], [-3.85, 12.71, 50.37], [-5.87, 12.16, 48.57], [-3.85, 12.71, 46.77], [-5.86, 12.16, 43.23], [-3.84, 12.71, 41.43], [-5.86, 12.16, 39.63], [-3.91, 12.69, 36.11], [-5.94, 12.15, 34.33], [-3.93, 12.68, 32.51], [-3.18, 14.66, 57.46], [-5.55, 6.95, 55.67], [-3.18, 14.66, 53.87], [-5.61, 6.93, 50.37], [-3.24, 14.64, 48.57], [-5.61, 6.93, 46.77], [-3.23, 14.64, 43.23], [-5.6, 6.93, 41.43], [-3.23, 14.64, 39.63], [-5.68, 6.89, 36.14], [-3.3, 14.62, 34.31], [-5.66, 6.92, 32.53], [-4.94, 8.88, 57.46], [-2.92, 9.43, 55.67], [-4.94, 8.89, 53.87], [-2.97, 9.41, 50.37], [-4.99, 8.86, 48.57], [-2.97, 9.41, 46.77], [-4.99, 8.86, 43.23], [-2.96, 9.41, 41.43], [-4.98, 8.86, 39.63], [-3.03, 9.39, 36.13], [-5.07, 8.83, 34.37], [-3.07, 9.37, 32.58], [2.09, 7.23, 57.46], [4.11, 7.78, 55.67], [2.09, 7.24, 53.87], [4.06, 7.76, 50.37], [2.04, 7.21, 48.57], [4.06, 7.76, 46.77], [2.05, 7.21, 43.23], [4.07, 7.76, 41.43], [2.05, 7.21, 39.63], [4.0, 7.71, 36.13], [1.98, 7.19, 34.31], [4.0, 7.75, 32.51], [0.33, 1.46, 57.46], [-6.43, 10.25, 55.67], [0.34, 1.46, 53.87], [-6.49, 10.23, 50.37], [0.28, 1.44, 48.57], [-6.48, 10.23, 46.77], [0.29, 1.44, 43.23], [-6.48, 10.23, 41.43], [0.29, 1.44, 39.63], [-6.56, 10.22, 36.15], [0.21, 1.4, 34.36], [-6.55, 10.21, 32.57], [1.21, 10.53, 57.46], [-1.16, 2.83, 55.67], [1.21, 10.54, 53.87], [-1.21, 2.8, 50.37], [1.16, 10.51, 48.57], [-1.21, 2.8, 46.77], [1.17, 10.51, 43.23], [-1.2, 2.81, 41.43], [1.17, 10.51, 39.63], [-1.29, 2.79, 36.13], [1.08, 10.48, 34.34], [-1.28, 2.8, 32.59], [-0.55, 4.76, 57.46], [1.48, 5.3, 55.67], [-0.54, 4.76, 53.87], [1.42, 5.28, 50.37], [-0.6, 4.74, 48.57], [1.42, 5.28, 46.77], [-0.59, 4.74, 43.23], [1.43, 5.28, 41.43], [-0.59, 4.74, 39.63], [1.37, 5.27, 36.13], [-0.65, 4.73, 34.35], [1.36, 5.25, 32.52]], "relaxed_positions_A": [[-2.2, 14.44, 6.54], [-4.39, 14.44, 7.52], [-2.19, 8.26, 8.85], [-2.2, 12.37, 8.85], [-4.4, 6.19, 10.05], [-0.0, 10.32, 9.95], [-2.19, 10.31, 11.32], [-6.59, 6.19, 11.32], [0.0, 8.25, 12.58], [0.0, 12.38, 12.58], [-2.2, 14.44, 13.85], [-2.2, 10.31, 13.85], [-4.39, 10.31, 15.12], [-4.39, 14.44, 15.12], [-2.2, 8.25, 16.39], [-2.2, 12.38, 16.39], [-4.39, 6.19, 17.65], [0.0, 10.31, 17.65], [-2.2, 10.31, 18.92], [-6.59, 6.19, 18.92], [0.0, 8.25, 20.19], [0.0, 12.38, 20.19], [-2.2, 14.44, 21.46], [-2.2, 10.31, 21.46], [-4.39, 10.31, 22.73], [-4.39, 14.44, 22.73], [-2.2, 8.25, 24.0], [-2.2, 12.38, 24.0], [-4.4, 6.19, 25.27], [-0.0, 10.31, 25.23], [-2.2, 10.32, 26.48], [-6.59, 6.2, 26.61], [-4.39, 8.25, 27.78], [-4.38, 12.39, 27.75], [-2.2, 10.31, 28.95], [-4.39, 10.37, 30.15], [2.2, 6.19, 6.54], [0.0, 6.18, 7.52], [-6.59, 8.26, 8.85], [-6.59, 12.37, 8.85], [-4.4, 14.44, 10.05], [-4.39, 10.32, 9.95], [-6.59, 10.31, 11.32], [2.19, 6.19, 11.32], [-4.39, 8.25, 12.58], [-4.39, 12.38, 12.58], [2.2, 6.19, 13.85], [-6.59, 10.31, 13.85], [0.0, 2.06, 15.12], [0.0, 6.19, 15.12], [-6.59, 8.25, 16.39], [2.2, 4.13, 16.39], [-4.39, 14.44, 17.65], [-4.39, 10.31, 17.65], [-6.59, 10.31, 18.92], [2.2, 6.19, 18.92], [-4.39, 8.25, 20.19], [-4.39, 12.38, 20.19], [2.2, 6.19, 21.46], [-6.59, 10.31, 21.46], [0.0, 2.06, 22.73], [0.0, 6.19, 22.73], [-6.59, 8.25, 24.0], [2.2, 4.13, 24.0], [-4.39, 14.44, 25.27], [-4.4, 10.31, 25.24], [-6.59, 10.31, 26.51], [2.2, 6.19, 26.61], [-0.01, -0.0, 27.77], [-0.01, 4.14, 27.75], [-6.59, 10.32, 29.0], [-0.0, 2.1, 30.11], [-2.2, 6.19, 6.54], [-4.39, 6.18, 7.52], [2.2, 8.26, 8.85], [-2.2, 4.12, 8.85], [-0.0, 6.19, 10.05], [-0.0, 2.06, 9.95], [-2.19, 2.06, 11.32], [-2.2, 6.19, 11.32], [4.39, 8.25, 12.58], [0.0, 4.13, 12.58], [-2.2, 6.19, 13.85], [2.2, 10.31, 13.85], [0.0, 10.31, 15.12], [-4.39, 6.19, 15.12], [2.2, 8.25, 16.39], [-2.2, 4.13, 16.39], [0.0, 6.19, 17.65], [0.0, 2.06, 17.65], [-2.2, 2.06, 18.92], [-2.2, 6.19, 18.92], [4.39, 8.25, 20.19], [0.0, 4.13, 20.19], [-2.2, 6.19, 21.46], [2.2, 10.31, 21.46], [0.0, 10.31, 22.73], [-4.39, 6.19, 22.73], [2.2, 8.25, 24.0], [-2.2, 4.13, 24.0], [-0.0, 6.19, 25.26], [0.0, 2.06, 25.24], [2.19, 10.31, 26.47], [-2.2, 6.19, 26.61], [-0.0, 8.25, 27.76], [0.0, 12.37, 27.76], [-2.21, 2.05, 28.95], [-0.0, 10.31, 30.14], [-1.47, 8.04, 57.47], [0.55, 8.59, 55.67], [-1.47, 8.04, 53.88], [0.5, 8.56, 50.37], [-1.52, 8.02, 48.57], [0.5, 8.56, 46.78], [-1.52, 8.02, 43.23], [0.51, 8.57, 41.43], [-1.52, 8.02, 39.63], [0.49, 8.55, 36.14], [-1.54, 8.0, 34.36], [0.47, 8.54, 32.55], [-2.35, 11.34, 57.47], [-0.33, 11.89, 55.67], [-2.35, 11.34, 53.88], [-0.38, 11.86, 50.37], [-2.4, 11.32, 48.57], [-0.38, 11.86, 46.78], [-2.39, 11.32, 43.23], [-0.37, 11.87, 41.43], [-2.39, 11.32, 39.63], [-0.4, 11.85, 36.13], [-2.43, 11.31, 34.34], [-0.4, 11.87, 32.56], [-4.11, 5.57, 57.47], [-2.08, 6.11, 55.67], [-4.1, 5.57, 53.88], [-2.14, 6.09, 50.37], [-4.16, 5.54, 48.57], [-2.14, 6.09, 46.78], [-4.15, 5.55, 43.23], [-2.13, 6.09, 41.43], [-4.15, 5.55, 39.63], [-2.15, 6.08, 36.16], [-4.16, 5.55, 34.35], [-2.15, 6.08, 32.55], [-5.87, 12.17, 57.47], [-3.84, 12.71, 55.67], [-5.86, 12.17, 53.88], [-3.89, 12.69, 50.37], [-5.92, 12.15, 48.57], [-3.89, 12.69, 46.78], [-5.91, 12.15, 43.23], [-3.89, 12.69, 41.43], [-5.91, 12.15, 39.63], [-3.91, 12.68, 36.14], [-5.93, 12.14, 34.35], [-3.92, 12.68, 32.53], [-3.23, 14.64, 57.47], [-5.6, 6.94, 55.67], [-3.23, 14.64, 53.88], [-5.65, 6.91, 50.37], [-3.28, 14.62, 48.57], [-5.65, 6.91, 46.78], [-3.27, 14.62, 43.23], [-5.64, 6.92, 41.43], [-3.27, 14.62, 39.63], [-5.68, 6.88, 36.16], [-3.29, 14.61, 34.34], [-5.66, 6.92, 32.56], [-4.99, 8.87, 57.47], [-2.96, 9.41, 55.67], [-4.98, 8.87, 53.88], [-3.02, 9.39, 50.37], [-5.04, 8.85, 48.57], [-3.02, 9.39, 46.78], [-5.03, 8.85, 43.23], [-3.01, 9.39, 41.43], [-5.03, 8.85, 39.63], [-3.03, 9.38, 36.15], [-5.06, 8.82, 34.39], [-3.06, 9.36, 32.6], [2.04, 7.22, 57.47], [4.07, 7.76, 55.67], [2.05, 7.22, 53.88], [4.01, 7.74, 50.37], [1.99, 7.2, 48.57], [4.01, 7.74, 46.78], [2.0, 7.2, 43.23], [4.02, 7.74, 41.43], [2.0, 7.2, 39.63], [4.0, 7.71, 36.15], [1.99, 7.18, 34.33], [4.01, 7.74, 32.54], [0.29, 1.44, 57.47], [-6.48, 10.24, 55.67], [0.29, 1.44, 53.88], [-6.53, 10.21, 50.37], [0.23, 1.42, 48.57], [-6.53, 10.21, 46.78], [0.24, 1.42, 43.23], [-6.52, 10.22, 41.43], [0.24, 1.42, 39.63], [-6.55, 10.21, 36.17], [0.23, 1.4, 34.38], [-6.53, 10.19, 32.6], [1.17, 10.52, 57.47], [-1.21, 2.81, 55.67], [1.17, 10.52, 53.88], [-1.26, 2.79, 50.37], [1.11, 10.5, 48.57], [-1.26, 2.79, 46.78], [1.12, 10.5, 43.23], [-1.25, 2.79, 41.43], [1.12, 10.5, 39.63], [-1.28, 2.78, 36.15], [1.09, 10.48, 34.34], [-1.26, 2.79, 32.61], [-0.59, 4.74, 57.47], [1.43, 5.28, 55.67], [-0.59, 4.74, 53.88], [1.38, 5.26, 50.37], [-0.65, 4.72, 48.57], [1.38, 5.26, 46.78], [-0.64, 4.72, 43.23], [1.39, 5.26, 41.43], [-0.64, 4.72, 39.63], [1.37, 5.27, 36.15], [-0.65, 4.74, 34.36], [1.37, 5.24, 32.54]], "largest_force_eV_per_A": 0.028}, "notes_on_the_results": {"warnings": ["In r²SCAN's narrower gaps the two crystals' bands overlap, so charge that passes between them may make the offsets too small."]}, "run_times": ["structure search with the learned potential PET-MAD and D3 (228 atoms): 260 s on 16 vCPUs (AMD EPYC).", "r²SCAN+rVV10 potentials and edges of a bulk crystal in our DFT code, 2 runs (6 atoms): 4 s each on 16 vCPUs (AMD EPYC).", "HSE06 band edges of a bulk crystal in our DFT code, 2 runs (6 atoms): 20 to 31 s each on 16 vCPUs (Intel Xeon).", "r²SCAN+rVV10 relaxation of a slab in our DFT code, 3 runs (108 to 228 atoms): 139 to 1,044 s each on 16 vCPUs (AMD EPYC, Intel Xeon).", "r²SCAN+rVV10 single point of a slab in our DFT code (228 atoms): 453 s on 60 vCPUs (Intel Xeon).", "r²SCAN+rVV10 single point of a slab in our DFT code, 2 runs (108 to 120 atoms): 137 to 157 s each on 16 vCPUs (Intel Xeon)."]}